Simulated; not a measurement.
{"material": "Fm-3m SnTe(111) on Fddd RuAl₂(001)", "family": "junctions of semiconductors and insulators", "design": {"substrate": "RuAl2", "film": "SnTe", "fit": 1}, "method": "One abrupt interface between two stoichiometric slabs in vacuum, at 0 K, with the film strained to the substrate. Indices are on the axes of each space group's standard setting. Each crystal was relaxed beforehand in r²SCAN+rVV10 in VASP. The learned potential PET-MAD ranked its faces and endings, and with D3 chose the arrangement, and but for magnetic metals and some other magnets set the film's thinning and inner displacements and each slab's far face, which DFT holds as they are. r²SCAN+rVV10 in our DFT code (PAW, 480 eV, dipole correction) relaxed up to 6 Å on each side of the interface, and the same atoms of each slab alone, for up to three pairs of endings. The values are those of the pair with the highest work of separation less the cost of its two cuts, which is the potential's less what the bare slabs gain in DFT. Band edges are those of the unstrained bulk crystals in HSE06, plus any spin–orbit shift, lined up by the atoms' potentials in each slab's middle, and followed to the interface along any field there. The spin–orbit shifts of RuAl₂ and SnTe are HSE06's own, on that build. They're how far the whole zone's edges move, against the mean potential, when the coupling is turned on.", "check_against_measurements": {"summary": "The valence offsets were compared with published measurements on 103 pairs, whatever face was measured, and the conduction offsets on 40, many of them derived from measured gaps. They were 0.91 and 0.93 eV off (root mean square). Half of the valence offsets were within 0.38 eV, but 19 missed by over 1 eV, and the worst by 3.9 eV. Sorted afterwards, those with a face that is said to be made neutral by a partly filled plane, or with a warning of a field, did no better than predicting no change, and those with a gap of over 6 eV were about 1.2 eV off. The work and the dipole are unchecked. About a fifth of the library was added after this comparison: most of its magnets, ordered alloys and semimetals, every crystal of over 24 atoms, and those with Pr, Nd or a noble gas.", "properties": {"valence offset": {"bar": "missed, with a mean error in a change of 0.92 eV, against a bar of 0.35 and 1.76 for predicting no change", "least_change_taken_as_resolved": "0.95 eV"}, "conduction offset": {"bar": "missed, with a mean error in a change of 0.70 eV, against a bar of 0.35 and 1.42 for predicting no change", "least_change_taken_as_resolved": "0.95 eV"}}}, "known_limit": "Our DFT code often warns that a k-mesh, which is shifted off Γ, lacks the crystal's symmetry. For 107 bulk crystals with that warning, the HSE06 gaps were within 0.1 eV of VASP's. Its effect on the slabs is untested.", "warnings": ["Nothing tests how far the two crystals would react in time, or whether this interface could be grown. Other faces, endings or oxygen contents can give very different values."], "caution": "Some of these results are doubtful; see the notes after them.", "substrate": {"formula": "RuAl2", "space_group": "Fddd", "lattice_lengths_A": [4.699, 7.963, 8.772], "face": "(001)", "cells_in_the_ending": 1, "outer_planes_before_relaxing": "RuAl₂, RuAl₂ at 2.2 Å", "on_the_relaxed_bare_face": "each element's outermost atom lies at a depth of 0.0 Å for Al and 0.1 Å for Ru", "hse06_gap_eV": 0.59, "r2scan_rvv10_gap_without_spin_orbit_coupling_eV": 0.18, "spin_orbit_coupling_included": true, "bare_ionisation_energy_eV": 4.38, "bare_electron_affinity_eV": 3.79}, "film": {"formula": "SnTe", "space_group": "Fm-3m", "lattice_lengths_A": [6.337, 6.337, 6.337], "face": "(111)", "cells_in_the_ending": 2, "outer_planes_before_relaxing": "Sn, Te₂ at 1.8 Å", "on_the_relaxed_bare_face": "each element's outermost atom lies at a depth of 0.0 Å for Sn and 1.4 Å for Te", "note": "The lattice lengths are the unstrained crystal's, and the bare levels the strained film's.", "hse06_gap_eV": null, "r2scan_rvv10_gap_without_spin_orbit_coupling_eV": 0.06, "spin_orbit_coupling_included": true, "bare_ionisation_energy_eV": null, "bare_electron_affinity_eV": null}, "fit": "2 cells of SnTe(111) on 2 of RuAl₂(001), with [1-10] along [100], in 37.4 Å² and 94 atoms; the film is strained by +4.9% and +2.6% in the plane and −4.3% along its normal", "values": {"valence_offset_eV": null, "conduction_offset_eV": null, "work_of_separation_J_per_m2": 1.46, "shortest_distance_across_A": 2.6, "interface_dipole_eV": -0.18, "alignment": null}, "standard_errors": {"valence_offset_eV": null, "conduction_offset_eV": null, "interface_dipole_eV": 0.2}, "definitions": {"valence_offset_eV": "The film's valence edge less the substrate's.", "conduction_offset_eV": "The film's conduction edge less the substrate's.", "work_of_separation_J_per_m2": "The energy to part the interface into two relaxed slabs, with the film still strained.", "shortest_distance_across_A": "The shortest distance between an atom of the substrate and one of the film.", "interface_dipole_eV": "How far joining raises the film's levels against the substrate's, from where a common vacuum level puts them.", "standard_errors": "Rough allowances for tied endings, a field in a slab, charge in r²SCAN's bands or a semimetal's gap on the k-mesh. They aren't statistical, and leave out the method's own error."}, "search": ["the learned potential PET-MAD, with D3's dispersion, relaxed 32 placings, and has a work of separation of 1.43 J/m² for this one", "RuAl₂ ends, before relaxing and in one cell of its face, in RuAl₂, RuAl₂ at 2.2 Å", "SnTe(111) is made neutral by a partly filled outer plane, and ends, before relaxing and in 2 cells of its face, in Sn, Te₂ at 1.8 Å"], "other_endings": [], "bonding": "shortest distance across 2.60 Å (Sn–Ru, the film's atom first); contacts within 1.17 times their covalent radii and 0.7 Å of both atoms' shortest: Sn–Ru 2.7 per nm² at 2.60 Å, Te–Ru 2.7 per nm² at 2.68 Å", "structure": {"cell_A": [[-2.388, 4.047, 0.0], [-6.857, -4.047, 0.0], [0.0, 0.0, 61.44]], "symbols": "Ru Al Al Ru Al Al Ru Al Al Ru Al Al Ru Al Al Ru Al Al Ru Al Al Ru Al Al Ru Al Al Ru Al Al Ru Al Al Ru Al Al Ru Al Al Ru Al Al Ru Al Al Ru Al Al Ru Al Al Ru Al Al Ru Al Al Ru Al Al Ru Al Al Ru Al Al Sn Te Te Sn Sn Te Te Sn Sn Te Te Sn Sn Te Te Sn Sn Te Te Sn Sn Te Te Sn Sn Te Te Sn", "substrate_atoms": 66, "positions_from_the_learned_potential_A": [[-3.51, 2.02, 7.02], [-1.14, 0.65, 6.82], [-8.12, -0.66, 6.82], [-4.63, -0.0, 9.17], [-2.36, 1.32, 9.09], [-6.89, -1.33, 9.09], [-2.31, -0.0, 11.32], [-2.33, 2.71, 11.3], [-6.91, -2.71, 11.3], [-1.19, 2.02, 13.49], [-5.79, -0.69, 13.49], [-3.45, 0.69, 13.49], [-3.51, 2.02, 15.68], [-1.14, 0.69, 15.68], [-8.11, -0.69, 15.68], [-4.62, -0.0, 17.87], [-2.37, 1.33, 17.87], [-6.88, -1.33, 17.87], [-2.31, -0.0, 20.07], [-2.33, 2.72, 20.07], [-6.91, -2.72, 20.07], [-1.19, 2.02, 22.26], [-5.79, -0.69, 22.26], [-3.45, 0.69, 22.26], [-3.51, 2.02, 24.42], [-1.15, 0.7, 24.46], [-8.11, -0.69, 24.45], [-4.63, -0.01, 26.6], [-2.37, 1.38, 26.68], [-6.89, -1.35, 26.64], [-2.31, -0.05, 28.73], [-2.33, 2.74, 29.09], [-6.91, -2.76, 28.87], [-5.74, -2.03, 7.02], [-5.76, 0.65, 6.82], [-3.49, -0.66, 6.82], [-2.39, 4.04, 9.17], [-6.99, 1.32, 9.09], [-2.27, -1.33, 9.09], [-6.94, -0.0, 11.32], [-4.57, -1.34, 11.3], [-4.68, 1.33, 11.3], [-5.82, 2.02, 13.49], [-1.17, -0.69, 13.49], [-5.69, -3.36, 13.49], [-5.74, -2.02, 15.68], [-5.76, 0.69, 15.68], [-3.48, -0.69, 15.68], [0.0, 0.0, 17.87], [-4.6, -2.72, 17.87], [-2.26, -1.33, 17.87], [-6.93, -0.0, 20.07], [-4.57, -1.33, 20.07], [-4.68, 1.33, 20.07], [-5.82, 2.02, 22.26], [-1.17, -0.69, 22.26], [-8.07, 0.69, 22.26], [-5.75, -2.02, 24.42], [-5.76, 0.7, 24.44], [-3.49, -0.69, 24.44], [-2.39, 4.04, 26.6], [-4.62, -2.71, 26.62], [-4.65, 2.71, 26.6], [-6.95, 0.02, 28.74], [-4.61, -1.34, 28.85], [-4.61, 1.34, 28.85], [-4.49, 1.62, 54.62], [-2.36, 2.87, 53.13], [-4.39, -1.05, 53.18], [-6.75, 0.27, 51.25], [-2.13, 0.28, 51.5], [-4.58, 1.56, 49.58], [-6.68, -2.41, 49.64], [-2.19, 2.97, 47.85], [-4.42, -1.08, 47.85], [-6.76, 0.27, 46.09], [-2.14, 0.27, 46.09], [-4.47, 1.62, 44.34], [-6.71, -2.43, 44.34], [-2.19, 2.97, 42.59], [-4.42, -1.08, 42.59], [-6.76, 0.27, 40.84], [-2.14, 0.27, 40.84], [-4.47, 1.62, 39.09], [-6.71, -2.43, 39.09], [-2.19, 2.97, 37.34], [-4.42, -1.08, 37.34], [-6.77, 0.14, 35.66], [-2.0, 0.33, 35.6], [-4.82, 2.19, 33.57], [-6.79, -2.27, 33.79], [-2.29, 2.7, 32.18], [-5.93, 0.08, 31.24], [-2.93, -0.09, 31.23]], "relaxed_positions_A": [[-3.51, 2.02, 7.02], [-1.14, 0.65, 6.82], [-8.12, -0.66, 6.82], [-4.63, -0.0, 9.17], [-2.36, 1.32, 9.09], [-6.89, -1.33, 9.09], [-2.31, -0.0, 11.32], [-2.33, 2.71, 11.3], [-6.91, -2.71, 11.3], [-1.19, 2.02, 13.49], [-5.79, -0.69, 13.49], [-3.45, 0.69, 13.49], [-3.51, 2.02, 15.68], [-1.14, 0.69, 15.68], [-8.11, -0.69, 15.68], [-4.62, 0.0, 17.87], [-2.37, 1.33, 17.87], [-6.88, -1.33, 17.87], [-2.31, 0.0, 20.07], [-2.33, 2.72, 20.07], [-6.91, -2.72, 20.07], [-1.19, 2.02, 22.26], [-5.79, -0.69, 22.26], [-3.45, 0.69, 22.26], [-3.5, 2.02, 24.45], [-1.14, 0.69, 24.47], [-8.1, -0.69, 24.45], [-4.62, 0.0, 26.63], [-2.36, 1.38, 26.68], [-6.87, -1.35, 26.66], [-2.32, -0.02, 28.79], [-2.34, 2.74, 29.03], [-6.91, -2.77, 28.9], [-5.74, -2.03, 7.02], [-5.76, 0.65, 6.82], [-3.49, -0.66, 6.82], [-2.39, 4.04, 9.17], [-6.99, 1.32, 9.09], [-2.27, -1.33, 9.09], [-6.94, -0.0, 11.32], [-4.57, -1.34, 11.3], [-4.68, 1.33, 11.3], [-5.82, 2.02, 13.49], [-1.17, -0.69, 13.49], [-5.69, -3.36, 13.49], [-5.74, -2.02, 15.68], [-5.76, 0.69, 15.68], [-3.48, -0.69, 15.68], [0.0, 0.0, 17.87], [-4.6, -2.72, 17.87], [-2.26, -1.33, 17.87], [-6.93, 0.0, 20.07], [-4.57, -1.33, 20.07], [-4.68, 1.33, 20.07], [-5.82, 2.02, 22.26], [-1.17, -0.69, 22.26], [-8.07, 0.69, 22.26], [-5.74, -2.02, 24.45], [-5.76, 0.69, 24.44], [-3.49, -0.69, 24.44], [-2.38, 4.04, 26.65], [-4.6, -2.72, 26.63], [-4.65, 2.72, 26.62], [-6.92, 0.01, 28.82], [-4.59, -1.32, 28.84], [-4.62, 1.34, 28.86], [-4.48, 1.57, 54.69], [-2.35, 2.83, 53.2], [-4.38, -1.1, 53.25], [-6.74, 0.23, 51.32], [-2.12, 0.24, 51.57], [-4.57, 1.51, 49.65], [-6.67, -2.45, 49.71], [-2.18, 2.92, 47.91], [-4.41, -1.13, 47.91], [-6.75, 0.22, 46.16], [-2.13, 0.22, 46.16], [-4.46, 1.57, 44.41], [-6.7, -2.47, 44.41], [-2.18, 2.92, 42.66], [-4.41, -1.13, 42.66], [-6.75, 0.22, 40.91], [-2.13, 0.22, 40.91], [-4.46, 1.57, 39.16], [-6.7, -2.47, 39.16], [-2.18, 2.92, 37.41], [-4.41, -1.13, 37.41], [-6.73, 0.12, 35.74], [-2.0, 0.28, 35.7], [-4.91, 2.21, 33.59], [-6.85, -2.33, 33.91], [-2.31, 2.73, 32.35], [-6.0, 0.06, 31.33], [-2.99, -0.01, 31.3]], "largest_force_eV_per_A": 0.026}, "notes_on_the_results": {"warnings": ["Alone, the slab of RuAl₂ carries a field, by which its bare levels were moved 0.12 eV.", "Alone, the slab of RuAl₂ has states deep in its gap, as a face that isn't fully reconstructed does. Its bare levels, the dipole and the work may therefore be far from a real surface's, and so may the line-up where the crystals hardly bond.", "SnTe's bare levels, and so the dipole, are those of its partly filled plane, and may be far from a real surface's. So may the line-up, where the crystals hardly bond.", "Over the whole zone, and with spin–orbit coupling, HSE06 leaves SnTe next to no gap, so it has no band edges to line up.", "The joined cell has rearranged, moving an atom of Te in SnTe by 2.1 Å, and another search could end elsewhere.", "The comparison with measurements had no search of the whole zone, and took every spin–orbit shift from r²SCAN, so it doesn't test how the edges of RuAl₂ are found here."], "why_null": "Values of hse06_gap_eV, bare_ionisation_energy_eV, bare_electron_affinity_eV, valence_offset_eV, conduction_offset_eV and alignment that aren't known to be sound are left out."}, "run_times": ["structure search with the learned potential PET-MAD and D3 (94 atoms): 191 s on 16 vCPUs (Intel Xeon).", "r²SCAN+rVV10 potentials and edges of a bulk crystal in our DFT code, 2 runs (2 to 6 atoms): 4 to 6 s each on 16 vCPUs (AMD EPYC).", "HSE06 band edges of a bulk crystal in our DFT code, 2 runs (2 to 6 atoms): 4 to 12 s each on 16 vCPUs (AMD EPYC, Intel Xeon).", "r²SCAN+rVV10 relaxation of a slab in our DFT code, 3 runs (28 to 94 atoms): 51 to 450 s each on 16 vCPUs (Intel Xeon).", "r²SCAN+rVV10 single point of a slab in our DFT code, 3 runs (28 to 94 atoms): 41 to 223 s each on 16 vCPUs (Intel Xeon).", "HSE06 band edges of RuAl₂, at listed points and over the zone, in our DFT code (6 atoms): 12 s on 16 vCPUs (AMD EPYC).", "HSE06 band edges of RuAl₂ over the zone, without and with spin–orbit coupling, each started from r²SCAN, in our DFT code (6 atoms): 139 s on 16 vCPUs (Intel Xeon).", "HSE06 band edges of SnTe, at listed points and over the zone, in our DFT code (2 atoms): 7 s on 16 vCPUs (AMD EPYC).", "HSE06 band edges of SnTe over the zone, without and with spin–orbit coupling, each started from r²SCAN, in our DFT code (2 atoms): 16 s on 16 vCPUs (Intel Xeon)."]}